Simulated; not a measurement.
{"formula": "V3S2", "space_group": "I4/mmm", "property": "magnetocrystalline anisotropy and orbital moments", "method": {"name": "r²SCAN with spin–orbit coupling, in the projected form, by second variation, summed by tetrahedra", "program": "dft", "known_error": "On 20 ferromagnetic metals in our tests, given their measured structures and orders, it had the measured easy direction for 16 and the anisotropy constant within a factor of two for 10, but another order can reverse its sign. r²SCAN has no unique form for spins that can tilt. On 60 random magnets with small cells, in the DFT code but with smearing, older PAW data and coarser k-meshes, the spin–orbit part in its multicollinear form, which we trust less, differed from the projected form's by a median of 21%, and had the other sign for 6. In the projected form, second variation came within 10% of self-consistent runs for 56 of the 58 of those that had both."}, "notes": ["In the calculated order, spins are opposed in all of the V1–V2 pairs at 2.68 Å and in none of the V2–V2 pairs at 3.04 Å. An element's sites are numbered as they come in the structure. The real crystal's pattern can be another.", "The anisotropy is for 0 K, and includes the dipolar energy. We haven't tested the orbital moments against measurements.", "The remaining notes are on the crystal's structure and ground state.", "r²SCAN+rVV10 can give a metal moments that are too large, or that the real one lacks, and can choose the wrong order."], "caution": "The crystal's structure or ground state is in some doubt; see the notes after the results.", "values": {"anisotropy_constant_MJ_per_m3": 0.05, "anisotropy_energy_meV_per_magnetic_atom": 0.0077, "easy_axis": "c", "direction_is_clear_of_the_k_point_error": true, "orbital_moments_μB": {"spins along c": {"V1": -0.016, "V2": -0.005}, "spins along a": {"V1": -0.012, "V2": -0.013}}}, "structure": {"cell": {"a": 3.115, "c": 15.376}, "sites": [["V", "2a", 0, 0, 0], ["V", "4e", 0, 0, 0.4011], ["S", "4e", 0, 0, 0.1603]], "relaxed_in": "r²SCAN+rVV10", "starting_structure": "a guess, made by putting other elements into a known structure and scaling its cell"}, "ground_state": {"method": "r²SCAN+rVV10", "program": "dft", "energy_above_hull_meV_per_atom": 211, "magnetic_order": "antiferromagnetic", "kind_of_order_is_decided_in_this_method": false}, "notes_on_the_results": {"notes": ["Spin–orbit coupling is added to the collinear state by second variation. In r²SCAN the spin moments within atomic spheres are V1 ±1.34, V2 ±1.04, S ±0.07 μB.", "The easy axis is c. Spins at right angles to it, along a, cost 0.0077 meV per magnetic atom more, so K = 0.050 MJ/m³, to within about 0.013 from the k-points and how they are summed.", "In meV per magnetic atom, the energy along a less that along c is made of +0.0110 from spin–orbit coupling in second variation with smearing, +0.0011 from removing the smearing and −0.0043 from the dipolar fields between the atoms (without a sample's shape). Half the change in each element's spin–orbit energy is V +0.0120, S −0.0011. That splits what two elements cause together equally between them, and would add up to the first part if second order were exact.", "Orbital moments are means over a site's atoms, projected on orthogonalised (Löwdin) atomic orbitals, in second variation, and positive where parallel to the atom's spin.", "The dipolar part is summed over the spin density of the run without spin–orbit coupling. It leaves out each atom's field on itself, taking an atom to be all the points that lie nearest to it. With touching spheres as the atoms, it would be −0.0041 meV per magnetic atom, in place of −0.0043.", "In its projected form, r²SCAN sees the spin density only along the direction that is being tested, so a tilt of the spins away from that direction has no exchange field.", "The finest k-mesh has 2,304 points. The directions' energies are summed on it by tetrahedra, which have no smearing but converge more slowly with the k-mesh. The density, the spin and orbital moments and the elements' shares have a Gaussian smearing of 0.1 eV. The PAW data and the cutoff, of 429 eV, are the defaults of the DFT code.", "The remaining notes are on the crystal's structure and ground state.", "The magnetic order is undecided, since the lowest states are too close to rank with confidence."]}, "run_times": {"this_property": ["r²SCAN single point (10 atoms, 288 k-points, spin-polarised): 9 s on 4 vCPUs (Intel Xeon).", "NumPy and SciPy, dipolar sum over the spin density: 3 s on 4 vCPUs (Intel Xeon).", "r²SCAN single point with force-theorem magnetic anisotropy, continued from the converged state (10 atoms, 288 k-points, 2,304-point k-mesh for the non-self-consistent bands, spin-polarised): 1.9 min on 4 vCPUs (Intel Xeon).", "Together these used 8.3 vCPU-minutes."]}}